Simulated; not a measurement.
{"formula": "KRaTaS4", "space_group": "P2_1/m", "property": "Bader charges", "method": {"name": "r²SCAN+rVV10, with Bader's analysis of the density", "program": "our DFT code", "known_error": "In our tests on over 100 crystals, our DFT code's and VASP's mean charges of an element differed by 0.01 e in the median, and by about 0.3 e at most, in perchlorates, where our DFT code's match a calculation with all the electrons."}, "notes": ["Sites are numbered by element in the order of the structure's list, and are given only where an element's atoms differ by 0.05 e or more.", "A Bader charge is not an oxidation state: in a salt it's usually smaller, and in an alloy it also counts how the atoms share the space.", "Our own script averages the atoms' charges, and gives any maximum of the density on a bond between two like atoms of a non-metal or metalloid to those atoms.", "The values leave out spin–orbit coupling.", "The remaining notes are on the crystal's structure and ground state.", "Nearly all the compounds of Ra from which the hull is built are copies of like elements' compounds, so a missing competing phase is likelier than usual.", "The gap in r²SCAN+rVV10 is typically 20 to 30% too narrow, by our tests."], "structure": {"cell": {"a": 7.222, "b": 6.942, "c": 8.923, "beta": 107.71}, "sites": [["K", "2e", 0.203, 0.25, 0.4267], ["Ra", "2e", 0.2755, 0.25, 0.952], ["Ta", "2e", 0.7008, 0.25, 0.7821], ["S", "2e", 0.8633, 0.25, 0.0462], ["S", "2e", 0.9086, 0.25, 0.636], ["S", "4f", 0.5007, 0.0072, 0.2692]], "relaxed_in": "r²SCAN+rVV10", "starting_structure": "a guess, made by putting other elements into another crystal's structure, with its cell estimated from like compounds, by learned potentials and a fit to DFT's volumes"}, "values": {"mean_charges_e": {"K": 0.85, "Ra": 1.54, "Ta": 2.03, "S": -1.11}, "charges_of_unlike_sites_e": {"S1": -1.15, "S2": -1.11, "S3": -1.08}, "mean_basin_volumes_Å3": {"K": 22.5, "Ra": 30.8, "Ta": 14.4, "S": 36.1}}, "ground_state": {"method": "r²SCAN+rVV10", "program": "our DFT code", "energy_above_hull_meV_per_atom": 19, "magnetic_order": "none"}, "run_times": {"this_property": ["Our DFT code, r²SCAN+rVV10 single point with Bader charges (14 atoms, 96 k-points): 20 s on 16 vCPUs (Intel Xeon)."]}}